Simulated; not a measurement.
{"material": "I4/mcm Nb₅Si₃(101) on Cmcm Ta₃N₅(001)", "family": "metals on semiconductors and insulators", "design": {"substrate": "Ta3N5", "film": "Nb5Si3", "fit": 1}, "method": "One abrupt interface between two stoichiometric slabs in vacuum, at 0 K, with the film strained to the substrate. Indices are on the axes of each space group's standard setting. Each crystal was relaxed beforehand in r²SCAN+rVV10 in VASP. The learned potential PET-MAD ranked its faces and endings, and with D3 chose the arrangement, and but for magnetic metals and some other magnets set the film's thinning and inner displacements and each slab's far face, which DFT holds as they are. r²SCAN+rVV10 in our DFT code (PAW, 480 eV, dipole correction) relaxed up to 6 Å on each side of the interface, and the same atoms of each slab alone, for up to three pairs of endings. The values are those of the pair with the highest work of separation less the cost of its two cuts, which is the potential's less what the bare slabs gain in DFT. Band edges are those of the unstrained bulk crystals in HSE06, plus any spin–orbit shift from r²SCAN in VASP, lined up by the atoms' potentials in each slab's middle, and followed to the interface along any field there.", "check_against_measurements": {"summary": "The barriers were compared with published measurements on 249 pairs, whatever face was measured and with a pair's two barriers related by its measured gap, and were 0.45 eV off for electrons and 0.53 for holes (root mean square), with the largest misses on wide gaps. Their differences between two substrates under one metal beat predicting none, though for electrons only narrowly without the gaps of over 5 eV, but those between two metals on one substrate didn't: they were 0.44 eV off against 0.38, though 70% of those measured at 0.2 eV or more had the right sign. The works were compared with those of 62 pairs, mostly from liquid drops on ceramics or glass and then raised by 28% (the median by which the solid metals' calculated surface energies exceed their liquids' measured surface tensions), and were 0.76 J/m² too high on average, most of all on nitrides, SiC and diamond, and their differences were worse than predicting none (1.04 against 0.54 J/m²). The dipole is unchecked. Where two metals' barriers were calculated to differ by 0.65 eV or more, the measured difference was typically a third of that, so a ranking of metals is the calculation's, and may not hold in real contacts. The 25 electron barriers that were calculated at 0.6 eV or less, with 1.5 eV or more for holes, were 0.5 eV too low on average. About a fifth of the library was added after this comparison: most of its magnets, ordered alloys and semimetals, every crystal of over 24 atoms, and those with Pr, Nd or a noble gas. Eleven electron barriers with those metals, seven of them Cr's, were then 0.77 eV off, or 0.43 without Cr on BN, which was 2.2 eV too low. Three more were stopped unfinished.", "properties": {"electron barrier": {"bar": "missed, with an error in a change of substrate of 0.63 eV, against a bar of 0.40 and 1.31 for predicting no change", "least_change_taken_as_resolved": "0.65 eV"}, "hole barrier": {"bar": "missed, with an error in a change of substrate of 0.80 eV, against a bar of 0.40 and 1.71 for predicting no change", "least_change_taken_as_resolved": "0.8 eV"}}, "failed": {"a barrier's change between two metals on one substrate": "an error of 0.44 eV, against a bar of 0.40 and 0.38 for predicting no change", "work of separation": "an error in a change of 1.04 J/m², against a bar of 0.45 and 0.54 for predicting no change"}}, "known_limit": "Against measurements of liquid metals on crystals with a gap, this method's works of separation did worse than predicting no change. They are those of ideal, clean faces, and can be many times the measured ones, above all on diamond, SiC and nitrides. Our DFT code often warns that a k-mesh, which is shifted off Γ, lacks the crystal's symmetry. For 107 bulk crystals with that warning, the HSE06 gaps were within 0.1 eV of VASP's. Its effect on the slabs is untested.", "warnings": ["Nothing tests how far the two crystals would react in time, or whether this interface could be grown. Other faces, endings or oxygen contents can give very different values."], "caution": "Some of these results are doubtful; see the notes after them.", "substrate": {"formula": "Ta3N5", "space_group": "Cmcm", "lattice_lengths_A": [3.874, 10.24, 10.272], "face": "(001)", "cells_in_the_ending": 1, "outer_planes_before_relaxing": "TaN, N at 0.6 Å, TaN at 2.0 Å", "on_the_relaxed_bare_face": "each element's outermost atom lies at a depth of 0.0 Å for N and 0.2 Å for Ta", "hse06_gap_eV": 2.24, "r2scan_rvv10_gap_without_spin_orbit_coupling_eV": 1.58, "spin_orbit_coupling_included": true, "bare_ionisation_energy_eV": 5.39, "bare_electron_affinity_eV": 3.15}, "film": {"formula": "Nb5Si3", "space_group": "I4/mcm", "lattice_lengths_A": [10.031, 10.031, 5.051], "face": "(101)", "cells_in_the_ending": 1, "outer_planes_before_relaxing": "Nb, Nb at 0.7 Å, NbSi at 1.2 Å, Nb₂Si at 1.5 Å", "on_the_relaxed_bare_face": "each element's outermost atom lies at a depth of 0.0 Å for Nb and 0.9 Å for Si", "note": "The lattice lengths are the unstrained crystal's, and the bare levels the strained film's.", "bare_work_function_eV": 3.7}, "fit": "1 cell of Nb₅Si₃(101) on 3 of Ta₃N₅(001), with [1-1-1] along [310], in 59.5 Å² and 168 atoms; the film is strained by +3.5% and +2.1% in the plane and −2.0% along its normal", "values": {"electron_barrier_eV": 0.28, "hole_barrier_eV": 1.96, "work_of_separation_J_per_m2": 3.26, "shortest_distance_across_A": 2.04, "interface_dipole_eV": 0.27}, "standard_errors": {"electron_barrier_eV": 0.2, "hole_barrier_eV": 0.2, "interface_dipole_eV": 0.2}, "definitions": {"electron_barrier_eV": "The substrate's conduction edge less the Fermi level.", "hole_barrier_eV": "The Fermi level less the substrate's valence edge.", "work_of_separation_J_per_m2": "The energy to part the interface into two relaxed slabs, with the film still strained.", "shortest_distance_across_A": "The shortest distance between an atom of the substrate and one of the film.", "interface_dipole_eV": "How far joining raises the film's levels against the substrate's, from where a common vacuum level puts them.", "standard_errors": "Rough allowances for tied endings, a field in a slab, charge in r²SCAN's bands or a semimetal's gap on the k-mesh. They aren't statistical, and leave out the method's own error."}, "search": ["the learned potential PET-MAD, with D3's dispersion, relaxed 48 placings of 3 pairs of endings, and has a work of separation of 3.44 J/m² for this one", "Ta₃N₅ ends, before relaxing and in one cell of its face, in TaN, N at 0.6 Å, TaN at 2.0 Å", "Nb₅Si₃ ends, before relaxing and in one cell of its face, in Nb, Nb at 0.7 Å, NbSi at 1.2 Å, Nb₂Si at 1.5 Å"], "other_endings": ["in the same DFT with Nb₅Si₃ ending in NbSi, Nb₂Si at 0.4 Å, Si at 0.8 Å, Nb at 1.2 Å, which ranks 0.10 J/m² behind: electron barrier 0.28 eV, hole barrier 1.95 eV, dipole +0.47 eV and work of separation 3.15 J/m², with a bare work function of 3.91 eV for Nb₅Si₃ and Nb–N nearest across (its joined cell's furthest atom, of Nb, moved 0.66 Å; less sure, for charge in r²SCAN's own bands)", "in the same DFT with Nb₅Si₃ ending in Nb, NbSi at 0.5 Å, Nb₂Si at 0.8 Å, Si at 1.2 Å, which ranks 0.25 J/m² behind: electron barrier 0.46 eV, hole barrier 1.77 eV, dipole +0.48 eV and work of separation 2.87 J/m², with a bare work function of 4.10 eV for Nb₅Si₃ and Si–N nearest across (its joined cell's furthest atom, of Ta, moved 0.43 Å)"], "bonding": "shortest distance across 2.04 Å (Nb–N, the film's atom first); contacts within 1.17 times their covalent radii and 0.7 Å of both atoms' shortest: Nb–N 11.8 per nm² at 2.04–2.30 Å, Si–Ta 3.4 per nm² at 2.53–2.87 Å, Nb–Ta 1.7 per nm² at 2.81 Å", "structure": {"cell_A": [[5.811, 5.12, 0.0], [-5.811, 5.12, 0.0], [0.0, 0.0, 51.2]], "symbols": "Ta N N Ta N N N Ta Ta N N Ta N N N Ta Ta N N Ta N N N Ta Ta N N Ta N N N Ta Ta N N Ta N N N Ta Ta N N Ta N N N Ta Ta N N Ta N N N Ta Ta N N Ta N N N Ta Ta N N Ta N N N Ta Ta N N Ta N N N Ta Ta N N Ta N N N Ta Ta N N Ta N N N Ta Ta N N Ta N N N Ta Ta N N Ta N N N Ta Ta N N Ta N N N Ta Si Nb Nb Si Nb Si Nb Nb Si Nb Nb Si Nb Si Nb Nb Si Nb Nb Si Nb Si Nb Nb Si Nb Nb Si Nb Si Nb Nb Si Nb Nb Si Nb Si Nb Nb Si Nb Nb Si Nb Si Nb Nb", "substrate_atoms": 120, "positions_from_the_learned_potential_A": [[1.93, 6.58, 6.99], [-0.0, 7.14, 6.72], [-0.0, 9.94, 7.44], [-0.0, 8.36, 8.55], [1.94, 7.63, 8.66], [0.0, 9.78, 10.05], [-0.0, 7.11, 10.46], [1.94, 6.5, 10.66], [0.0, 8.87, 11.87], [1.94, 8.28, 12.01], [1.94, 5.6, 12.48], [1.94, 7.14, 13.82], [-0.0, 7.81, 13.82], [1.94, 5.6, 15.16], [1.94, 8.28, 15.63], [0.0, 8.87, 15.77], [1.94, 6.49, 17.0], [0.0, 7.08, 17.14], [-0.0, 9.76, 17.61], [-0.0, 8.22, 18.96], [1.94, 7.55, 18.96], [-0.0, 9.76, 20.3], [0.0, 7.08, 20.77], [1.94, 6.49, 20.91], [0.0, 8.87, 22.14], [1.94, 8.28, 22.28], [1.94, 5.6, 22.75], [1.94, 7.14, 24.09], [-0.0, 7.81, 24.09], [1.94, 5.6, 25.44], [1.94, 8.28, 25.9], [0.0, 8.87, 26.04], [1.94, 6.5, 27.24], [0.01, 7.09, 27.46], [-0.11, 9.77, 27.87], [0.03, 8.24, 29.26], [1.96, 7.51, 29.2], [-5.23, 4.67, 30.46], [-0.06, 7.21, 31.07], [1.96, 6.47, 30.98], [-1.94, 6.58, 6.99], [1.93, 2.02, 6.72], [1.94, 4.82, 7.44], [1.94, 3.24, 8.55], [-1.94, 7.63, 8.66], [1.94, 4.66, 10.05], [1.94, 1.99, 10.46], [-1.93, 6.5, 10.66], [1.94, 3.75, 11.87], [-1.94, 8.28, 12.01], [-1.94, 5.6, 12.48], [-1.94, 7.14, 13.82], [1.94, 2.69, 13.82], [-1.94, 5.6, 15.16], [-1.94, 8.28, 15.63], [1.94, 3.75, 15.77], [-1.94, 6.49, 17.0], [1.94, 1.96, 17.14], [1.94, 4.64, 17.61], [1.94, 3.1, 18.96], [-1.94, 7.55, 18.96], [1.94, 4.64, 20.3], [1.94, 1.96, 20.77], [-1.94, 6.49, 20.91], [1.94, 3.75, 22.14], [-1.94, 8.28, 22.28], [-1.94, 5.6, 22.75], [-1.94, 7.14, 24.09], [1.94, 2.69, 24.09], [-1.94, 5.6, 25.44], [-1.94, 8.28, 25.9], [1.94, 3.75, 26.04], [-1.94, 6.49, 27.26], [1.93, 1.96, 27.47], [2.0, 4.66, 27.9], [1.92, 3.19, 29.27], [-1.95, 7.68, 29.21], [1.49, 4.65, 30.73], [1.96, 2.14, 31.1], [-1.97, 6.51, 30.92], [-0.0, 1.46, 6.99], [-1.94, 2.02, 6.72], [-1.94, 4.82, 7.44], [-1.94, 3.24, 8.55], [-0.0, 2.51, 8.66], [-1.94, 4.66, 10.05], [-1.94, 1.99, 10.46], [0.0, 1.38, 10.66], [-1.94, 3.75, 11.87], [-0.0, 3.16, 12.01], [0.0, 0.48, 12.48], [0.0, 2.02, 13.82], [-1.94, 2.69, 13.82], [0.0, 0.48, 15.16], [-0.0, 3.16, 15.63], [-1.94, 3.75, 15.77], [-0.0, 1.37, 17.0], [-1.94, 1.96, 17.14], [-1.94, 4.64, 17.61], [-1.94, 3.1, 18.96], [0.0, 2.43, 18.96], [-1.94, 4.64, 20.3], [-1.94, 1.96, 20.77], [-0.0, 1.37, 20.91], [-1.94, 3.75, 22.14], [-0.0, 3.16, 22.28], [0.0, 0.48, 22.75], [0.0, 2.02, 24.09], [-1.94, 2.69, 24.09], [0.0, 0.48, 25.44], [-0.0, 3.16, 25.9], [-1.94, 3.75, 26.04], [-0.0, 1.36, 27.25], [-1.94, 1.98, 27.43], [-1.87, 4.65, 27.88], [-1.93, 3.1, 29.26], [0.0, 2.48, 29.19], [-2.24, 4.66, 30.54], [-1.87, 1.9, 31.06], [0.09, 1.33, 30.9], [-1.52, 3.23, 44.48], [-1.07, 5.87, 44.27], [2.27, 6.69, 44.38], [-3.71, 6.64, 44.35], [-0.51, 0.79, 44.03], [0.05, 8.32, 43.95], [0.88, 3.82, 43.51], [-3.5, 4.37, 42.98], [3.13, 4.97, 42.52], [-2.15, 7.43, 42.3], [1.07, 6.62, 42.21], [1.06, 1.53, 42.12], [-1.58, 2.28, 41.95], [-1.1, 4.95, 41.76], [-0.27, 9.55, 41.42], [1.14, 3.77, 40.69], [1.95, 8.34, 40.31], [-3.34, 5.86, 40.07], [-0.14, 6.66, 39.96], [-0.14, 1.51, 39.92], [3.05, 5.86, 39.81], [3.55, 3.21, 39.6], [-1.45, 3.76, 39.21], [-0.04, 9.53, 38.49], [0.76, 4.95, 38.1], [1.26, 2.3, 37.87], [-1.34, 6.62, 37.74], [-1.34, 1.53, 37.74], [1.87, 7.42, 37.62], [-3.43, 4.96, 37.38], [3.17, 4.39, 37.01], [-1.23, 3.74, 36.26], [-0.45, 8.31, 35.88], [0.08, 0.75, 35.72], [-2.53, 6.64, 35.49], [3.29, 6.62, 35.56], [0.66, 5.8, 35.48], [1.17, 3.13, 35.18], [-3.83, 3.78, 34.83], [3.33, 4.34, 34.16], [-1.61, 4.91, 33.65], [-1.28, 2.17, 33.29], [-3.87, 6.61, 33.15], [2.02, 6.59, 33.48], [-0.42, 7.33, 33.2], [-0.07, 9.98, 33.32], [0.87, 4.25, 32.65], [-3.77, 4.12, 31.87]], "relaxed_positions_A": [[1.93, 6.58, 6.99], [-0.0, 7.14, 6.72], [-0.0, 9.94, 7.44], [-0.0, 8.36, 8.55], [1.94, 7.63, 8.66], [0.0, 9.78, 10.05], [-0.0, 7.11, 10.46], [1.94, 6.5, 10.66], [0.0, 8.87, 11.87], [1.94, 8.28, 12.01], [1.94, 5.6, 12.48], [1.94, 7.14, 13.82], [0.0, 7.81, 13.82], [1.94, 5.6, 15.16], [1.94, 8.28, 15.63], [0.0, 8.87, 15.77], [1.94, 6.49, 17.0], [0.0, 7.08, 17.14], [0.0, 9.76, 17.61], [0.0, 8.22, 18.96], [1.94, 7.55, 18.96], [0.0, 9.76, 20.3], [0.0, 7.08, 20.77], [1.94, 6.49, 20.91], [0.0, 8.87, 22.14], [1.94, 8.28, 22.28], [1.94, 5.6, 22.75], [1.94, 7.14, 24.09], [0.0, 7.81, 24.09], [1.94, 5.6, 25.44], [1.94, 8.28, 25.9], [0.0, 8.87, 26.04], [1.94, 6.51, 27.25], [-0.0, 7.09, 27.43], [-0.06, 9.77, 27.89], [0.02, 8.24, 29.26], [1.96, 7.52, 29.18], [-5.23, 4.63, 30.53], [-0.07, 7.19, 31.06], [1.95, 6.53, 31.01], [-1.94, 6.58, 6.99], [1.93, 2.02, 6.72], [1.94, 4.82, 7.44], [1.94, 3.24, 8.55], [-1.94, 7.63, 8.66], [1.94, 4.66, 10.05], [1.94, 1.99, 10.46], [-1.93, 6.5, 10.66], [1.94, 3.75, 11.87], [-1.94, 8.28, 12.01], [-1.94, 5.6, 12.48], [-1.94, 7.14, 13.82], [1.94, 2.69, 13.82], [-1.94, 5.6, 15.16], [-1.94, 8.28, 15.63], [1.94, 3.75, 15.77], [-1.94, 6.49, 17.0], [1.94, 1.96, 17.14], [1.94, 4.64, 17.61], [1.94, 3.1, 18.96], [-1.94, 7.55, 18.96], [1.94, 4.64, 20.3], [1.94, 1.96, 20.77], [-1.94, 6.49, 20.91], [1.94, 3.75, 22.14], [-1.94, 8.28, 22.28], [-1.94, 5.6, 22.75], [-1.94, 7.14, 24.09], [1.94, 2.69, 24.09], [-1.94, 5.6, 25.44], [-1.94, 8.28, 25.9], [1.94, 3.75, 26.04], [-1.95, 6.5, 27.25], [1.94, 1.97, 27.42], [1.95, 4.66, 27.89], [1.9, 3.21, 29.28], [-1.98, 7.69, 29.2], [1.66, 4.73, 30.6], [1.9, 2.27, 31.22], [-2.0, 6.56, 30.94], [-0.0, 1.46, 6.99], [-1.94, 2.02, 6.72], [-1.94, 4.82, 7.44], [-1.94, 3.24, 8.55], [-0.0, 2.51, 8.66], [-1.94, 4.66, 10.05], [-1.94, 1.99, 10.46], [0.0, 1.38, 10.66], [-1.94, 3.75, 11.87], [0.0, 3.16, 12.01], [0.0, 0.48, 12.48], [0.0, 2.02, 13.82], [-1.94, 2.69, 13.82], [0.0, 0.48, 15.16], [0.0, 3.16, 15.63], [-1.94, 3.75, 15.77], [0.0, 1.37, 17.0], [-1.94, 1.96, 17.14], [-1.94, 4.64, 17.61], [-1.94, 3.1, 18.96], [0.0, 2.43, 18.96], [-1.94, 4.64, 20.3], [-1.94, 1.96, 20.77], [0.0, 1.37, 20.91], [-1.94, 3.75, 22.14], [0.0, 3.16, 22.28], [0.0, 0.48, 22.75], [0.0, 2.02, 24.09], [-1.94, 2.69, 24.09], [0.0, 0.48, 25.44], [0.0, 3.16, 25.9], [-1.94, 3.75, 26.04], [0.0, 1.37, 27.25], [-1.93, 1.98, 27.41], [-1.88, 4.65, 27.89], [-1.9, 3.12, 29.25], [0.01, 2.45, 29.19], [-2.19, 4.72, 30.51], [-1.88, 2.03, 31.1], [0.09, 1.31, 30.97], [-1.47, 3.1, 44.55], [-1.01, 5.74, 44.34], [2.32, 6.56, 44.45], [-3.66, 6.51, 44.42], [-0.46, 0.66, 44.1], [0.1, 8.19, 44.01], [0.94, 3.69, 43.58], [-3.45, 4.24, 43.04], [3.18, 4.84, 42.59], [-2.1, 7.29, 42.36], [1.12, 6.49, 42.27], [1.12, 1.4, 42.19], [-1.53, 2.15, 42.01], [-1.05, 4.82, 41.83], [-0.22, 9.42, 41.48], [1.19, 3.64, 40.76], [2.0, 8.2, 40.38], [-3.29, 5.73, 40.13], [-0.09, 6.53, 40.03], [-0.08, 1.38, 39.99], [3.11, 5.73, 39.87], [3.61, 3.08, 39.66], [-1.39, 3.62, 39.27], [0.01, 9.4, 38.56], [0.82, 4.82, 38.17], [1.32, 2.17, 37.93], [-1.28, 6.49, 37.81], [-1.28, 1.4, 37.81], [1.93, 7.29, 37.69], [-3.4, 4.83, 37.4], [3.24, 4.28, 37.05], [-1.17, 3.61, 36.35], [-0.35, 8.19, 35.97], [0.14, 0.62, 35.76], [-2.47, 6.52, 35.52], [3.34, 6.51, 35.59], [0.71, 5.68, 35.55], [1.21, 3.03, 35.22], [-3.75, 3.7, 34.76], [3.38, 4.19, 34.2], [-1.41, 4.79, 33.73], [-1.25, 2.08, 33.32], [-3.8, 6.5, 33.21], [2.06, 6.39, 33.54], [-0.34, 7.2, 33.21], [-0.03, 9.9, 33.31], [1.1, 4.01, 32.5], [-3.66, 4.13, 31.8]], "largest_force_eV_per_A": 0.02}, "notes_on_the_results": {"warnings": ["The Fermi level has reached r²SCAN's own conduction band, whose carriers hold it back, so the barriers are less sure. The edges are read just behind the relaxed atoms."]}, "run_times": ["structure search with the learned potential PET-MAD and D3 (168 atoms): 356 s on 16 vCPUs (AMD EPYC).", "r²SCAN+rVV10 potentials and edges of a bulk crystal in our DFT code (16 atoms): 6 s on 16 vCPUs (AMD EPYC).", "HSE06 band edges of a bulk crystal in our DFT code (16 atoms): 13 s on 16 vCPUs (AMD EPYC).", "r²SCAN+rVV10 relaxation of a slab in our DFT code, 7 runs (48 to 168 atoms): 58 to 672 s each on 16 vCPUs (Intel Xeon).", "r²SCAN+rVV10 single point of a slab in our DFT code, 7 runs (48 to 168 atoms): 28 to 462 s each on 16 vCPUs (AMD EPYC, Intel Xeon)."]}